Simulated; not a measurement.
{"material": "I4/mcm BaTe₂(112) on Fm-3m RbCl(100)", "family": "junctions of semiconductors and insulators", "design": {"substrate": "RbCl", "film": "BaTe2", "fit": 1}, "method": "One abrupt interface between two stoichiometric slabs in vacuum, at 0 K, with the film strained to the substrate. Indices are on the axes of each space group's standard setting. Each crystal was relaxed beforehand in r²SCAN+rVV10 in VASP. The learned potential PET-MAD ranked its faces and endings, and with D3 chose the arrangement, and but for magnetic metals and some other magnets set the film's thinning and inner displacements and each slab's far face, which DFT holds as they are. r²SCAN+rVV10 in our DFT code (PAW, 480 eV, dipole correction) relaxed up to 6 Å on each side of the interface, and the same atoms of each slab alone, for up to three pairs of endings. The values are those of the pair with the highest work of separation less the cost of its two cuts, which is the potential's less what the bare slabs gain in DFT. Band edges are those of the unstrained bulk crystals in HSE06, plus any spin–orbit shift from r²SCAN in VASP, lined up by the atoms' potentials in each slab's middle, and followed to the interface along any field there.", "check_against_measurements": {"summary": "The valence offsets were compared with published measurements on 103 pairs, whatever face was measured, and the conduction offsets on 40, many of them derived from measured gaps. They were 0.91 and 0.93 eV off (root mean square). Half of the valence offsets were within 0.38 eV, but 19 missed by over 1 eV, and the worst by 3.9 eV. Sorted afterwards, those with a face that is said to be made neutral by a partly filled plane, or with a warning of a field, did no better than predicting no change, and those with a gap of over 6 eV were about 1.2 eV off. The work and the dipole are unchecked. About a fifth of the library was added after this comparison: most of its magnets, ordered alloys and semimetals, every crystal of over 24 atoms, and those with Pr, Nd or a noble gas.", "properties": {"valence offset": {"bar": "missed, with a mean error in a change of 0.92 eV, against a bar of 0.35 and 1.76 for predicting no change", "least_change_taken_as_resolved": "0.95 eV"}, "conduction offset": {"bar": "missed, with a mean error in a change of 0.70 eV, against a bar of 0.35 and 1.42 for predicting no change", "least_change_taken_as_resolved": "0.95 eV"}}}, "known_limit": "Our DFT code often warns that a k-mesh, which is shifted off Γ, lacks the crystal's symmetry. For 107 bulk crystals with that warning, the HSE06 gaps were within 0.1 eV of VASP's. Its effect on the slabs is untested.", "warnings": ["Nothing tests whether the two crystals would react, or whether this interface could be grown. Other faces, endings or oxygen contents can give very different values."], "substrate": {"formula": "RbCl", "space_group": "Fm-3m", "lattice_lengths_A": [6.553, 6.553, 6.553], "face": "(100)", "cells_in_the_ending": 1, "outer_planes_before_relaxing": "RbCl, RbCl at 3.3 Å", "hse06_gap_eV": 6.29, "r2scan_rvv10_gap_without_spin_orbit_coupling_eV": 5.52, "spin_orbit_coupling_included": true, "bare_ionisation_energy_eV": 6.94, "bare_electron_affinity_eV": 0.64}, "film": {"formula": "BaTe2", "space_group": "I4/mcm", "lattice_lengths_A": [7.206, 7.206, 8.941], "face": "(112)", "cells_in_the_ending": 1, "outer_planes_before_relaxing": "Te, Ba₂Te₂ at 0.9 Å, Te at 1.8 Å", "note": "The lattice lengths are the unstrained crystal's, and the bare levels the strained film's.", "hse06_gap_eV": 1.08, "r2scan_rvv10_gap_without_spin_orbit_coupling_eV": 0.75, "spin_orbit_coupling_included": true, "bare_ionisation_energy_eV": 3.99, "bare_electron_affinity_eV": 2.91}, "fit": "2 cells of BaTe₂(112) on 6 of RbCl(100), with [11-1] along [001], in 128.8 Å² and 156 atoms; the film is strained by −3.3% and −3.5% in the plane and +2.3% along its normal", "values": {"valence_offset_eV": 3.94, "conduction_offset_eV": -1.27, "work_of_separation_J_per_m2": 0.3, "shortest_distance_across_A": 3.37, "interface_dipole_eV": 0.99, "alignment": "straddling (type I), with the lower conduction edge in BaTe₂ and the higher valence edge in BaTe₂"}, "standard_errors": {}, "definitions": {"valence_offset_eV": "The film's valence edge less the substrate's.", "conduction_offset_eV": "The film's conduction edge less the substrate's.", "work_of_separation_J_per_m2": "The energy to part the interface into two relaxed slabs, with the film still strained.", "shortest_distance_across_A": "The shortest distance between an atom of the substrate and one of the film.", "interface_dipole_eV": "How far joining raises the film's levels against the substrate's, from where a common vacuum level puts them."}, "search": ["the learned potential PET-MAD, with D3's dispersion, relaxed 32 placings, and has a work of separation of 0.32 J/m² for this one", "RbCl ends, before relaxing and in one cell of its face, in RbCl, RbCl at 3.3 Å", "BaTe₂ ends, before relaxing and in one cell of its face, in Te, Ba₂Te₂ at 0.9 Å, Te at 1.8 Å"], "other_endings": [], "bonding": "shortest distance across 3.37 Å (Ba–Cl, the film's atom first); contacts within 1.17 times their covalent radii and 0.7 Å of both atoms' shortest: Ba–Cl 3.1 per nm² at 3.37–3.42 Å, Te–Rb 8.5 per nm² at 3.50–4.12 Å, Ba–Rb 1.6 per nm² at 4.03–4.04 Å", "structure": {"cell_A": [[4.634, 4.634, 0.0], [-13.902, 13.902, 0.0], [0.0, 0.0, 56.0]], "symbols": "Rb Cl Rb Cl Rb Cl Rb Cl Rb Cl Rb Cl Rb Cl Rb Cl Rb Cl Rb Cl Rb Cl Rb Cl Rb Cl Rb Cl Rb Cl Rb Cl Rb Cl Rb Cl Rb Cl Rb Cl Rb Cl Rb Cl Rb Cl Rb Cl Rb Cl Rb Cl Rb Cl Rb Cl Rb Cl Rb Cl Rb Cl Rb Cl Rb Cl Rb Cl Rb Cl Rb Cl Te Ba Ba Te Te Te Te Ba Ba Te Te Te Te Ba Ba Te Te Te Te Ba Ba Te Te Te Te Ba Ba Te Te Te Te Ba Ba Te Te Te Te Ba Ba Te Te Te Te Ba Ba Te Te Te Te Ba Ba Te Te Te Te Ba Ba Te Te Te Te Ba Ba Te Te Te Te Ba Ba Te Te Te Te Ba Ba Te Te Te Te Ba Ba Te Te Te", "substrate_atoms": 72, "positions_from_the_learned_potential_A": [[-6.95, 11.59, 7.19], [-4.64, 13.91, 7.19], [-9.26, 9.28, 10.45], [-6.95, 11.59, 10.44], [-6.95, 11.58, 13.74], [-9.27, 9.27, 13.74], [-9.27, 9.27, 17.01], [-6.95, 11.58, 17.01], [-7.06, 11.49, 20.3], [-4.69, 13.76, 20.3], [-4.81, 13.6, 23.57], [-7.27, 11.27, 23.78], [-11.59, 11.59, 7.19], [-9.27, 13.91, 7.19], [-9.26, 13.91, 10.45], [-11.58, 11.59, 10.44], [-11.58, 11.58, 13.74], [-9.27, 13.9, 13.74], [-9.27, 13.9, 17.01], [-11.58, 11.58, 17.01], [-11.51, 11.61, 20.23], [-9.19, 13.94, 20.3], [-8.93, 14.02, 23.55], [-11.26, 11.71, 23.35], [-2.32, 6.95, 7.19], [-0.0, 9.27, 7.19], [-4.63, 4.64, 10.45], [-2.31, 6.96, 10.44], [-2.32, 6.95, 13.74], [-4.63, 4.63, 13.74], [-4.63, 4.63, 17.01], [-2.32, 6.95, 17.01], [-2.39, 6.89, 20.3], [-0.02, 9.15, 20.43], [-0.16, 9.16, 23.74], [-2.67, 6.9, 24.12], [-6.95, 6.95, 7.19], [-4.64, 9.27, 7.19], [-4.63, 9.28, 10.45], [-6.95, 6.96, 10.44], [-6.95, 6.95, 13.74], [-4.63, 9.27, 13.74], [-4.63, 9.27, 17.01], [-2.32, 11.58, 17.01], [-6.87, 6.98, 20.22], [-4.56, 9.3, 20.17], [-4.46, 9.54, 23.25], [-6.61, 7.16, 23.4], [2.31, 2.32, 7.19], [4.63, 4.64, 7.19], [-13.89, 13.91, 10.45], [2.32, 2.32, 10.44], [2.32, 2.32, 13.74], [0.0, 0.0, 13.74], [0.0, 0.0, 17.01], [2.32, 2.32, 17.01], [-11.62, 16.11, 20.37], [4.55, 4.58, 20.37], [-9.33, 18.18, 23.64], [-11.65, 15.7, 23.77], [-2.32, 2.32, 7.19], [-0.0, 4.64, 7.19], [0.01, 4.64, 10.45], [-2.31, 2.32, 10.44], [-2.32, 2.32, 13.74], [0.0, 4.63, 13.74], [0.0, 4.63, 17.01], [-2.32, 2.32, 17.01], [-2.15, 2.42, 20.32], [0.12, 4.76, 20.32], [0.35, 5.29, 23.46], [-1.8, 2.93, 23.76], [0.75, 2.57, 48.81], [-2.98, 9.44, 47.49], [0.62, 5.8, 47.51], [-4.47, 6.32, 47.68], [-2.53, 4.32, 47.63], [-0.57, 1.31, 46.72], [-0.69, 8.08, 45.19], [-1.98, 3.4, 44.17], [-5.42, 6.8, 44.19], [1.14, 4.94, 44.17], [-10.83, 16.86, 44.14], [-2.08, 6.73, 43.19], [0.19, 2.02, 41.71], [-3.43, 8.87, 40.72], [0.08, 5.37, 40.74], [-4.98, 5.77, 40.74], [-3.02, 3.85, 40.72], [3.41, 5.27, 39.75], [-1.27, 7.51, 38.27], [-2.58, 2.77, 37.28], [-6.01, 6.23, 37.3], [0.51, 4.31, 37.31], [-11.43, 16.29, 37.28], [-2.69, 6.13, 36.31], [-0.41, 1.41, 34.83], [-4.04, 8.27, 33.84], [-0.52, 4.77, 33.87], [-0.95, 9.8, 33.87], [1.01, 7.88, 33.84], [2.8, 4.67, 32.87], [-1.87, 6.9, 31.39], [1.44, 6.88, 30.42], [-1.95, 10.28, 30.5], [-0.09, 3.81, 30.41], [-12.06, 15.73, 30.39], [-3.35, 5.61, 29.4], [3.68, 5.55, 28.12], [-4.33, 7.77, 26.87], [-1.39, 4.05, 26.85], [-1.32, 9.36, 27.17], [0.23, 7.04, 26.98], [2.1, 4.19, 26.31], [-6.2, 9.53, 48.81], [-9.93, 16.39, 47.49], [-6.34, 12.75, 47.51], [-11.42, 13.27, 47.68], [-9.48, 11.28, 47.63], [-7.52, 8.26, 46.72], [-7.64, 15.03, 45.19], [-8.93, 10.35, 44.17], [-12.37, 13.75, 44.19], [-5.81, 11.89, 44.17], [-3.88, 9.91, 44.14], [-9.04, 13.68, 43.19], [-6.76, 8.97, 41.71], [-10.39, 15.82, 40.72], [-6.87, 12.32, 40.74], [-11.93, 12.72, 40.74], [-9.97, 10.8, 40.72], [-3.54, 12.22, 39.75], [-8.22, 14.46, 38.27], [-9.53, 9.73, 37.28], [-12.97, 13.18, 37.3], [-6.44, 11.26, 37.31], [-4.48, 9.34, 37.28], [-9.64, 13.08, 36.31], [-7.36, 8.36, 34.83], [-10.99, 15.22, 33.84], [-7.47, 11.72, 33.87], [-7.9, 16.75, 33.87], [-5.94, 14.83, 33.84], [-4.15, 11.62, 32.87], [-8.82, 13.86, 31.39], [-5.43, 13.84, 30.37], [-8.91, 17.21, 30.44], [-6.97, 10.77, 30.45], [-5.06, 8.77, 30.36], [-10.22, 12.55, 29.37], [-7.66, 7.85, 28.06], [-11.54, 14.79, 26.96], [-8.02, 11.15, 26.99], [-8.44, 16.27, 26.97], [-6.55, 14.22, 26.87], [-4.71, 11.16, 26.34]], "relaxed_positions_A": [[-6.95, 11.59, 7.19], [-4.64, 13.91, 7.19], [-9.26, 9.28, 10.45], [-6.95, 11.59, 10.44], [-6.95, 11.58, 13.74], [-9.27, 9.27, 13.74], [-9.27, 9.27, 17.01], [-6.95, 11.58, 17.01], [-7.07, 11.48, 20.34], [-4.7, 13.75, 20.27], [-4.81, 13.61, 23.55], [-7.25, 11.26, 23.71], [-11.59, 11.59, 7.19], [-9.27, 13.91, 7.19], [-9.26, 13.91, 10.45], [-11.58, 11.59, 10.44], [-11.58, 11.58, 13.74], [-9.27, 13.9, 13.74], [-9.27, 13.9, 17.01], [-11.58, 11.58, 17.01], [-11.51, 11.62, 20.24], [-9.19, 13.94, 20.27], [-8.91, 14.02, 23.58], [-11.26, 11.72, 23.34], [-2.32, 6.95, 7.19], [-0.0, 9.27, 7.19], [-4.63, 4.64, 10.45], [-2.31, 6.96, 10.44], [-2.32, 6.95, 13.74], [-4.63, 4.63, 13.74], [-4.63, 4.63, 17.01], [-2.32, 6.95, 17.01], [-2.39, 6.88, 20.37], [-0.03, 9.15, 20.38], [-0.16, 9.17, 23.74], [-2.66, 6.93, 24.03], [-6.95, 6.95, 7.19], [-4.64, 9.27, 7.19], [-4.63, 9.28, 10.45], [-6.95, 6.96, 10.44], [-6.95, 6.95, 13.74], [-4.63, 9.27, 13.74], [-4.63, 9.27, 17.01], [-2.32, 11.58, 17.01], [-6.87, 6.98, 20.23], [-4.57, 9.3, 20.15], [-4.46, 9.53, 23.27], [-6.63, 7.16, 23.38], [2.31, 2.32, 7.19], [4.63, 4.64, 7.19], [-13.89, 13.91, 10.45], [2.32, 2.32, 10.44], [2.32, 2.32, 13.74], [0.0, 0.0, 13.74], [0.0, 0.0, 17.01], [2.32, 2.32, 17.01], [-11.62, 16.11, 20.4], [4.55, 4.57, 20.33], [-9.34, 18.18, 23.67], [-11.63, 15.7, 23.7], [-2.32, 2.32, 7.19], [-0.0, 4.64, 7.19], [0.01, 4.64, 10.45], [-2.31, 2.32, 10.44], [-2.32, 2.32, 13.74], [0.0, 4.63, 13.74], [0.0, 4.63, 17.01], [-2.32, 2.32, 17.01], [-2.15, 2.43, 20.35], [0.13, 4.77, 20.29], [0.33, 5.31, 23.47], [-1.81, 2.92, 23.71], [0.77, 2.6, 48.8], [-2.96, 9.46, 47.48], [0.63, 5.82, 47.5], [-4.45, 6.34, 47.67], [-2.51, 4.35, 47.62], [-0.55, 1.33, 46.71], [-0.67, 8.1, 45.18], [-1.96, 3.42, 44.16], [-5.4, 6.82, 44.18], [1.16, 4.96, 44.16], [-10.82, 16.88, 44.13], [-2.07, 6.75, 43.18], [0.21, 2.04, 41.7], [-3.42, 8.89, 40.71], [0.1, 5.39, 40.74], [-4.96, 5.79, 40.74], [-3.0, 3.87, 40.71], [3.42, 5.29, 39.74], [-1.25, 7.53, 38.26], [-2.56, 2.8, 37.27], [-6.0, 6.25, 37.3], [0.53, 4.33, 37.3], [-11.41, 16.31, 37.27], [-2.67, 6.15, 36.31], [-0.4, 1.43, 34.82], [-4.02, 8.29, 33.83], [-0.51, 4.79, 33.86], [-0.93, 9.82, 33.86], [1.03, 7.9, 33.83], [2.82, 4.69, 32.87], [-1.86, 6.93, 31.38], [1.45, 6.89, 30.41], [-1.94, 10.29, 30.51], [-0.09, 3.82, 30.41], [-12.05, 15.73, 30.37], [-3.34, 5.63, 29.39], [3.7, 5.52, 28.12], [-4.32, 7.8, 26.9], [-1.42, 4.02, 26.88], [-1.29, 9.36, 27.17], [0.19, 7.01, 26.91], [2.08, 4.18, 26.33], [-6.18, 9.55, 48.8], [-9.91, 16.41, 47.48], [-6.32, 12.77, 47.5], [-11.4, 13.29, 47.67], [-9.46, 11.3, 47.62], [-7.5, 8.28, 46.71], [-7.62, 15.05, 45.18], [-8.91, 10.37, 44.16], [-12.35, 13.77, 44.18], [-5.79, 11.91, 44.16], [-3.87, 9.93, 44.13], [-9.02, 13.7, 43.18], [-6.74, 8.99, 41.7], [-10.37, 15.84, 40.71], [-6.86, 12.34, 40.74], [-11.92, 12.74, 40.74], [-9.95, 10.82, 40.71], [-3.53, 12.24, 39.74], [-8.2, 14.48, 38.26], [-9.51, 9.75, 37.27], [-12.95, 13.2, 37.3], [-6.42, 11.28, 37.3], [-4.46, 9.36, 37.27], [-9.62, 13.1, 36.31], [-7.35, 8.39, 34.82], [-10.97, 15.24, 33.83], [-7.46, 11.74, 33.86], [-7.89, 16.77, 33.86], [-5.92, 14.85, 33.83], [-4.13, 11.64, 32.87], [-8.81, 13.88, 31.38], [-5.43, 13.84, 30.36], [-8.9, 17.22, 30.45], [-6.98, 10.79, 30.45], [-5.06, 8.79, 30.35], [-10.23, 12.58, 29.36], [-7.66, 7.83, 28.06], [-11.51, 14.79, 26.97], [-8.05, 11.13, 27.0], [-8.42, 16.28, 26.98], [-6.58, 14.17, 26.83], [-4.75, 11.21, 26.33]], "largest_force_eV_per_A": 0.049}, "run_times": ["structure search with the learned potential PET-MAD and D3 (156 atoms): 203 s on 16 vCPUs (AMD EPYC).", "r²SCAN+rVV10 potentials and edges of a bulk crystal in our DFT code, 2 runs (2 to 6 atoms): 4 to 13 s each on 16 vCPUs (AMD EPYC, Intel Xeon).", "HSE06 band edges of a bulk crystal in our DFT code, 2 runs (2 to 6 atoms): 5 to 25 s each on 16 vCPUs (AMD EPYC).", "r²SCAN+rVV10 relaxation of a slab in our DFT code, 3 runs (72 to 156 atoms): 162 to 773 s each on 16 vCPUs (AMD EPYC, Intel Xeon).", "r²SCAN+rVV10 single point of a slab in our DFT code, 3 runs (72 to 156 atoms): 38 to 308 s each on 16 vCPUs (AMD EPYC)."]}